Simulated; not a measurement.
{"material": "Cmcm Pd₃S(110) on Pnma PrScO₃(100)", "family": "metals on semiconductors and insulators", "design": {"substrate": "PrScO3", "film": "Pd3S", "fit": 1}, "method": "One abrupt interface between two stoichiometric slabs in vacuum, at 0 K, with the film strained to the substrate. Indices are on the axes of each space group's standard setting. Each crystal was relaxed beforehand in r²SCAN+rVV10 in VASP. The learned potential PET-MAD ranked its faces and endings, and with D3 chose the arrangement, and but for magnetic metals and some other magnets set the film's thinning and inner displacements and each slab's far face, which DFT holds as they are. r²SCAN+rVV10 in our DFT code (PAW, 480 eV, dipole correction) relaxed up to 6 Å on each side of the interface, and the same atoms of each slab alone, for up to three pairs of endings. The values are those of the pair with the highest work of separation less the cost of its two cuts, which is the potential's less what the bare slabs gain in DFT. Band edges are those of the unstrained bulk crystals in HSE06, plus any spin–orbit shift from r²SCAN in VASP, lined up by the atoms' potentials in each slab's middle, and followed to the interface along any field there.", "check_against_measurements": {"summary": "The barriers were compared with published measurements on 249 pairs, whatever face was measured and with a pair's two barriers related by its measured gap, and were 0.45 eV off for electrons and 0.53 for holes (root mean square), with the largest misses on wide gaps. Their differences between two substrates under one metal beat predicting none, though for electrons only narrowly without the gaps of over 5 eV, but those between two metals on one substrate didn't: they were 0.44 eV off against 0.38, though 70% of those measured at 0.2 eV or more had the right sign. The works were compared with those of 62 pairs, mostly from liquid drops on ceramics or glass and then raised by 28% (the median by which the solid metals' calculated surface energies exceed their liquids' measured surface tensions), and were 0.76 J/m² too high on average, most of all on nitrides, SiC and diamond, and their differences were worse than predicting none (1.04 against 0.54 J/m²). The dipole is unchecked. Where two metals' barriers were calculated to differ by 0.65 eV or more, the measured difference was typically a third of that, so a ranking of metals is the calculation's, and may not hold in real contacts. The 25 electron barriers that were calculated at 0.6 eV or less, with 1.5 eV or more for holes, were 0.5 eV too low on average. About a fifth of the library was added after this comparison: most of its magnets, ordered alloys and semimetals, every crystal of over 24 atoms, and those with Pr, Nd or a noble gas. Eleven electron barriers with those metals, seven of them Cr's, were then 0.77 eV off, or 0.43 without Cr on BN, which was 2.2 eV too low. Three more were stopped unfinished.", "properties": {"electron barrier": {"bar": "missed, with an error in a change of substrate of 0.63 eV, against a bar of 0.40 and 1.31 for predicting no change", "least_change_taken_as_resolved": "0.65 eV"}, "hole barrier": {"bar": "missed, with an error in a change of substrate of 0.80 eV, against a bar of 0.40 and 1.71 for predicting no change", "least_change_taken_as_resolved": "0.8 eV"}}, "failed": {"a barrier's change between two metals on one substrate": "an error of 0.44 eV, against a bar of 0.40 and 0.38 for predicting no change", "work of separation": "an error in a change of 1.04 J/m², against a bar of 0.45 and 0.54 for predicting no change"}}, "known_limit": "Against measurements of liquid metals on crystals with a gap, this method's works of separation did worse than predicting no change. They are those of ideal, clean faces, and can be many times the measured ones, above all on diamond, SiC and nitrides.", "warnings": ["The 4f electrons of Pr are held in the core, as for a trivalent atom, by pslibrary's PAW files with an added f projector that was set by agreement with VASP.", "In real PrScO₃, 4f levels can lie inside this gap, which may then be narrower by over 1 eV, with a higher valence edge, and neither code has them.", "Nothing tests how far the two crystals would react in time, or whether this interface could be grown. Other faces, endings or oxygen contents can give very different values."], "caution": "Some of these results are doubtful; see the notes after them.", "substrate": {"formula": "PrScO3", "space_group": "Pnma", "lattice_lengths_A": [5.805, 8.038, 5.608], "face": "(100)", "cells_in_the_ending": 1, "outer_planes_before_relaxing": "O₂, PrO at 0.9 Å, Sc₂O at 1.2 Å, Pr at 1.5 Å", "on_the_relaxed_bare_face": "each element's outermost atom lies at a depth of 0.0 Å for O, 0.7 Å for Pr and 0.9 Å for Sc", "hse06_gap_eV": 6.07, "r2scan_rvv10_gap_without_spin_orbit_coupling_eV": 4.87, "spin_orbit_coupling_included": true, "bare_ionisation_energy_eV": 7.08, "bare_electron_affinity_eV": 1.01}, "film": {"formula": "Pd3S", "space_group": "Cmcm", "lattice_lengths_A": [7.367, 5.358, 6.299], "face": "(110)", "cells_in_the_ending": 1, "outer_planes_before_relaxing": "Pd, Pd at 0.3 Å, S at 1.0 Å, Pd at 1.7 Å", "on_the_relaxed_bare_face": "each element's outermost atom lies at a depth of 0.0 Å for Pd and 0.2 Å for S", "note": "The lattice lengths are the unstrained crystal's, and the bare levels the strained film's.", "bare_work_function_eV": 4.95}, "fit": "3 cells of Pd₃S(110) on 2 of PrScO₃(100), with [1-1-2] along [010], in 90.2 Å² and 212 atoms; the film is strained by +3.9% and +0.9% in the plane and −1.8% along its normal", "values": {"electron_barrier_eV": 3.33, "hole_barrier_eV": 2.73, "work_of_separation_J_per_m2": 1.35, "shortest_distance_across_A": 2.05, "interface_dipole_eV": 0.61}, "standard_errors": {}, "definitions": {"electron_barrier_eV": "The substrate's conduction edge less the Fermi level.", "hole_barrier_eV": "The Fermi level less the substrate's valence edge.", "work_of_separation_J_per_m2": "The energy to part the interface into two relaxed slabs, with the film still strained.", "shortest_distance_across_A": "The shortest distance between an atom of the substrate and one of the film.", "interface_dipole_eV": "How far joining raises the film's levels against the substrate's, from where a common vacuum level puts them."}, "search": ["the learned potential PET-MAD, with D3's dispersion, relaxed 48 placings of 3 pairs of endings, and has a work of separation of 1.38 J/m² for this one", "PrScO₃ ends, before relaxing and in one cell of its face, in O₂, PrO at 0.9 Å, Sc₂O at 1.2 Å, Pr at 1.5 Å", "Pd₃S ends, before relaxing and in one cell of its face, in Pd, Pd at 0.3 Å, S at 1.0 Å, Pd at 1.7 Å", "the potential has no spin, and was given La in place of Pr"], "other_endings": ["in the same DFT with Pd₃S ending in Pd, S at 0.6 Å, Pd at 1.3 Å, Pd₂ at 2.0 Å, which ranks 0.27 J/m² behind: electron barrier 3.40 eV, hole barrier 2.67 eV, dipole +0.41 eV and work of separation 0.96 J/m², with a bare work function of 4.82 eV for Pd₃S and Pd–O nearest across (its joined cell's furthest atom, of O, moved 0.68 Å)", "in the same DFT with Pd₃S ending in S, Pd at 0.7 Å, Pd₂ at 1.3 Å, Pd at 2.0 Å, which ranks 0.41 J/m² behind: electron barrier 3.66 eV, hole barrier 2.41 eV, dipole +0.79 eV and work of separation 1.03 J/m², with a bare work function of 5.46 eV for Pd₃S and Pd–O nearest across (its joined cell's furthest atom, of S, moved 1.60 Å; less sure, for a rearranged joined cell and the start of a reaction or of mixing)"], "bonding": "shortest distance across 2.05 Å (Pd–O, the film's atom first); contacts within 1.17 times their covalent radii and 0.7 Å of both atoms' shortest: Pd–O 4.4 per nm² at 2.05–2.19 Å, Pd–Sc 4.4 per nm² at 2.73–3.29 Å, S–Pr 2.2 per nm² at 3.20–3.33 Å, Pd–Pr 2.2 per nm² at 3.22–3.89 Å", "structure": {"cell_A": [[0.0, 8.038, 0.0], [-11.217, 0.0, 0.0], [0.0, 0.0, 46.08]], "symbols": "O O Pr O Sc Sc O Pr O O O O Pr O Sc Sc O Pr O O O O Pr O Sc Sc O Pr O O O O Pr O Sc Sc O Pr O O O O Pr O Sc Sc O Pr O O O O Pr O Sc Sc O Pr O O O O Pr O Sc Sc O Pr O O O O Pr O Sc Sc O Pr O O O O Pr O Sc Sc O Pr O O O O Pr O Sc Sc O Pr O O O O Pr O Sc Sc O Pr O O O O Pr O Sc Sc O Pr O O O O Pr O Sc Sc O Pr O O O O Pr O Sc Sc O Pr O O S Pd Pd Pd Pd S Pd Pd S Pd Pd Pd Pd S Pd Pd S Pd Pd Pd Pd S Pd Pd S Pd Pd Pd Pd S Pd Pd S Pd Pd Pd Pd S Pd Pd S Pd Pd Pd Pd S Pd Pd S Pd Pd Pd Pd S Pd Pd S Pd Pd Pd Pd S Pd Pd S Pd Pd Pd Pd S Pd Pd", "substrate_atoms": 140, "positions_from_the_learned_potential_A": [[-1.95, 3.91, 6.81], [-1.95, 0.11, 6.81], [-2.71, 6.03, 7.5], [-5.12, 2.01, 7.43], [-5.77, 0.1, 7.76], [-5.78, 3.92, 7.75], [-0.38, 6.03, 7.8], [-2.84, 2.01, 7.86], [-3.99, 4.41, 8.87], [-3.99, 7.64, 8.87], [-1.11, 3.62, 9.48], [-1.1, 0.39, 9.48], [-5.51, 6.03, 10.28], [-3.37, 2.01, 10.38], [-2.84, 0.02, 10.58], [-2.84, 4.01, 10.58], [-2.27, 6.03, 10.72], [-0.07, 2.01, 10.92], [-4.49, 4.46, 11.78], [-4.49, 7.6, 11.78], [-1.68, 3.58, 12.35], [-1.68, 0.44, 12.35], [-2.88, 6.03, 13.2], [-5.02, 2.01, 13.3], [-5.61, 0.0, 13.51], [-5.61, 4.02, 13.51], [-0.58, 6.03, 13.73], [-2.73, 2.01, 13.83], [-3.93, 4.46, 14.68], [-3.93, 7.6, 14.68], [-1.12, 3.58, 15.25], [-1.12, 0.44, 15.25], [-5.53, 6.03, 16.1], [-3.39, 2.01, 16.2], [-2.8, 0.0, 16.42], [-2.8, 4.02, 16.42], [-2.22, 6.03, 16.63], [-0.08, 2.01, 16.73], [-4.49, 4.46, 17.58], [-4.49, 7.6, 17.58], [-1.68, 3.58, 18.15], [-1.68, 0.44, 18.15], [-2.88, 6.03, 19.0], [-5.02, 2.01, 19.1], [-5.61, 0.0, 19.32], [-5.61, 4.02, 19.32], [-0.58, 6.03, 19.53], [-2.73, 2.01, 19.63], [-3.93, 4.46, 20.48], [-3.93, 7.6, 20.48], [-1.11, 3.62, 21.05], [-1.12, 0.4, 21.05], [-5.54, 6.03, 21.98], [-3.28, 2.02, 22.03], [-2.79, 8.04, 22.28], [-2.78, 4.02, 22.24], [-2.28, 6.03, 22.52], [-0.1, 2.01, 22.54], [-4.47, 4.29, 23.38], [-4.61, 7.83, 23.23], [-1.64, 3.61, 24.05], [-1.61, 0.44, 24.01], [-2.76, 5.86, 25.01], [-5.27, 2.0, 25.1], [-5.55, 7.96, 25.03], [-5.58, 4.11, 25.06], [-0.44, 6.02, 25.43], [-2.86, 2.01, 25.49], [-3.83, 4.13, 26.24], [-3.7, 7.79, 25.81], [-7.56, 3.91, 6.81], [-7.56, 0.11, 6.81], [-8.32, 6.03, 7.5], [-10.72, 2.01, 7.43], [-0.17, 0.1, 7.76], [-0.17, 3.92, 7.75], [-5.99, 6.03, 7.8], [-8.44, 2.01, 7.86], [-9.6, 4.41, 8.87], [-9.6, 7.64, 8.87], [-6.71, 3.62, 9.48], [-6.71, 0.39, 9.48], [-11.12, 6.03, 10.28], [-8.97, 2.01, 10.38], [-8.45, 0.02, 10.58], [-8.45, 4.01, 10.58], [-7.88, 6.03, 10.72], [-5.68, 2.01, 10.92], [-10.1, 4.46, 11.78], [-10.1, 7.6, 11.78], [-7.29, 3.58, 12.35], [-7.29, 0.44, 12.35], [-8.49, 6.03, 13.2], [-10.63, 2.01, 13.3], [0.0, 0.0, 13.51], [0.0, 4.02, 13.51], [-6.19, 6.03, 13.73], [-8.33, 2.01, 13.83], [-9.53, 4.46, 14.68], [-9.53, 7.6, 14.68], [-6.73, 3.58, 15.25], [-6.73, 0.44, 15.25], [-11.14, 6.03, 16.1], [-9.0, 2.01, 16.2], [-8.41, 0.0, 16.42], [-8.41, 4.02, 16.42], [-7.83, 6.03, 16.63], [-5.69, 2.01, 16.73], [-10.1, 4.46, 17.58], [-10.1, 7.6, 17.58], [-7.29, 3.58, 18.15], [-7.29, 0.44, 18.15], [-8.49, 6.03, 19.0], [-10.63, 2.01, 19.1], [0.0, 0.0, 19.32], [0.0, 4.02, 19.32], [-6.19, 6.03, 19.53], [-8.33, 2.01, 19.63], [-9.53, 4.46, 20.48], [-9.53, 7.6, 20.48], [-6.75, 3.57, 21.01], [-6.76, 0.45, 21.02], [-11.17, 6.04, 21.91], [-9.01, 2.01, 22.0], [-8.41, 0.03, 22.21], [-8.41, 4.0, 22.21], [-7.87, 6.04, 22.34], [-5.67, 2.01, 22.52], [-10.14, 4.43, 23.31], [-10.12, 7.62, 23.38], [-7.23, 3.56, 23.88], [-7.3, 0.45, 23.94], [-8.41, 6.07, 24.73], [-10.67, 2.01, 24.96], [-11.09, 8.0, 25.13], [-11.02, 4.03, 25.1], [-6.05, 6.03, 24.85], [-8.32, 2.0, 25.54], [-9.14, 4.24, 25.86], [-9.32, 7.92, 26.07], [-10.86, 6.43, 39.27], [-2.46, 0.35, 38.58], [-9.07, 5.7, 38.01], [-10.92, 0.31, 37.99], [-0.71, 5.62, 37.43], [-3.61, 7.58, 36.78], [-1.79, 0.87, 36.02], [-10.11, 6.94, 35.72], [-0.81, 5.59, 35.09], [-3.69, 7.53, 34.46], [-10.28, 4.82, 33.79], [-0.93, 7.49, 33.79], [-1.89, 4.79, 33.12], [-1.06, 1.36, 32.51], [-2.97, 0.01, 31.83], [-0.13, 6.11, 31.51], [-2.12, 4.72, 30.64], [-1.09, 1.29, 30.22], [-0.22, 3.94, 29.69], [-2.03, 6.68, 29.51], [-10.33, 6.43, 28.9], [-2.17, 0.59, 28.24], [-4.28, 7.37, 27.78], [-0.88, 5.07, 27.37], [-7.13, 1.07, 39.27], [-9.94, 3.03, 38.58], [-5.34, 0.34, 38.01], [-7.18, 2.99, 37.99], [-8.19, 0.27, 37.43], [-11.09, 2.22, 36.78], [-9.27, 3.55, 36.02], [-6.37, 1.58, 35.72], [-8.29, 0.23, 35.09], [-11.17, 2.18, 34.46], [-6.54, 7.5, 33.79], [-8.41, 2.14, 33.79], [-9.37, 7.47, 33.12], [-8.53, 4.03, 32.55], [-10.43, 2.61, 31.86], [-7.56, 0.81, 31.55], [-9.53, 7.31, 30.86], [-8.58, 3.87, 30.28], [-7.66, 6.55, 29.91], [-9.55, 1.11, 29.56], [-6.75, 1.13, 28.91], [-9.69, 3.06, 28.39], [-0.49, 2.09, 27.6], [-7.89, 7.31, 27.4], [-3.39, 3.75, 39.27], [-6.2, 5.71, 38.58], [-1.6, 3.02, 38.01], [-3.44, 5.67, 37.99], [-4.45, 2.94, 37.43], [-7.35, 4.9, 36.78], [-5.53, 6.23, 36.02], [-2.63, 4.26, 35.72], [-4.55, 2.91, 35.09], [-7.43, 4.86, 34.46], [-2.81, 2.14, 33.79], [-4.67, 4.81, 33.79], [-5.63, 2.11, 33.12], [-4.79, 6.73, 32.53], [-6.61, 5.21, 31.92], [-3.86, 3.5, 31.46], [-5.75, 2.1, 30.76], [-4.87, 6.73, 30.24], [-3.92, 1.46, 29.56], [-5.88, 4.04, 29.54], [-3.14, 4.19, 28.61], [-6.12, 6.01, 28.19], [-7.84, 4.41, 27.61], [-5.38, 2.67, 27.34]], "relaxed_positions_A": [[-1.95, 3.91, 6.81], [-1.95, 0.11, 6.81], [-2.71, 6.03, 7.5], [-5.12, 2.01, 7.43], [-5.77, 0.1, 7.76], [-5.78, 3.92, 7.75], [-0.38, 6.03, 7.8], [-2.84, 2.01, 7.86], [-3.99, 4.41, 8.87], [-3.99, 7.64, 8.87], [-1.11, 3.62, 9.48], [-1.1, 0.39, 9.48], [-5.51, 6.03, 10.28], [-3.37, 2.01, 10.38], [-2.84, 0.02, 10.58], [-2.84, 4.01, 10.58], [-2.27, 6.03, 10.72], [-0.07, 2.01, 10.92], [-4.49, 4.46, 11.78], [-4.49, 7.6, 11.78], [-1.68, 3.58, 12.35], [-1.68, 0.44, 12.35], [-2.88, 6.03, 13.2], [-5.02, 2.01, 13.3], [-5.61, 0.0, 13.51], [-5.61, 4.02, 13.51], [-0.58, 6.03, 13.73], [-2.73, 2.01, 13.83], [-3.93, 4.46, 14.68], [-3.93, 7.6, 14.68], [-1.12, 3.58, 15.25], [-1.12, 0.44, 15.25], [-5.53, 6.03, 16.1], [-3.39, 2.01, 16.2], [-2.8, 0.0, 16.42], [-2.8, 4.02, 16.42], [-2.22, 6.03, 16.63], [-0.08, 2.01, 16.73], [-4.49, 4.46, 17.58], [-4.49, 7.6, 17.58], [-1.68, 3.58, 18.15], [-1.68, 0.44, 18.15], [-2.88, 6.03, 19.0], [-5.02, 2.01, 19.1], [-5.61, 0.0, 19.32], [-5.61, 4.02, 19.32], [-0.58, 6.03, 19.53], [-2.73, 2.01, 19.63], [-3.93, 4.46, 20.48], [-3.93, 7.6, 20.48], [-1.12, 3.6, 21.06], [-1.13, 0.42, 21.06], [-5.54, 6.02, 21.93], [-3.32, 2.02, 22.05], [-2.79, 8.04, 22.26], [-2.78, 4.02, 22.22], [-2.24, 6.03, 22.52], [-0.12, 2.01, 22.57], [-4.46, 4.36, 23.38], [-4.6, 7.78, 23.22], [-1.64, 3.59, 24.04], [-1.6, 0.47, 23.99], [-2.77, 5.85, 24.93], [-5.22, 2.0, 25.03], [-5.55, 7.94, 25.0], [-5.57, 4.11, 25.04], [-0.49, 6.03, 25.46], [-2.87, 2.01, 25.44], [-3.83, 4.12, 26.22], [-3.7, 7.78, 25.79], [-7.56, 3.91, 6.81], [-7.56, 0.11, 6.81], [-8.32, 6.03, 7.5], [-10.72, 2.01, 7.43], [-0.17, 0.1, 7.76], [-0.17, 3.92, 7.75], [-5.99, 6.03, 7.8], [-8.44, 2.01, 7.86], [-9.6, 4.41, 8.87], [-9.6, 7.64, 8.87], [-6.71, 3.62, 9.48], [-6.71, 0.39, 9.48], [-11.12, 6.03, 10.28], [-8.97, 2.01, 10.38], [-8.45, 0.02, 10.58], [-8.45, 4.01, 10.58], [-7.88, 6.03, 10.72], [-5.68, 2.01, 10.92], [-10.1, 4.46, 11.78], [-10.1, 7.6, 11.78], [-7.29, 3.58, 12.35], [-7.29, 0.44, 12.35], [-8.49, 6.03, 13.2], [-10.63, 2.01, 13.3], [0.0, 0.0, 13.51], [0.0, 4.02, 13.51], [-6.19, 6.03, 13.73], [-8.33, 2.01, 13.83], [-9.53, 4.46, 14.68], [-9.53, 7.6, 14.68], [-6.73, 3.58, 15.25], [-6.73, 0.44, 15.25], [-11.14, 6.03, 16.1], [-9.0, 2.01, 16.2], [-8.41, 0.0, 16.42], [-8.41, 4.02, 16.42], [-7.83, 6.03, 16.63], [-5.69, 2.01, 16.73], [-10.1, 4.46, 17.58], [-10.1, 7.6, 17.58], [-7.29, 3.58, 18.15], [-7.29, 0.44, 18.15], [-8.49, 6.03, 19.0], [-10.63, 2.01, 19.1], [0.0, 0.0, 19.32], [0.0, 4.02, 19.32], [-6.19, 6.03, 19.53], [-8.33, 2.01, 19.63], [-9.53, 4.46, 20.48], [-9.53, 7.6, 20.48], [-6.75, 3.56, 21.03], [-6.76, 0.47, 21.02], [-11.15, 6.04, 21.86], [-9.03, 2.01, 22.0], [-8.41, 0.04, 22.19], [-8.41, 4.0, 22.2], [-7.86, 6.04, 22.33], [-5.69, 2.0, 22.54], [-10.13, 4.47, 23.32], [-10.13, 7.6, 23.37], [-7.24, 3.54, 23.9], [-7.3, 0.47, 23.94], [-8.43, 6.08, 24.68], [-10.67, 2.02, 24.97], [-11.09, 7.99, 25.1], [-11.02, 4.05, 25.09], [-6.1, 6.03, 24.91], [-8.35, 2.01, 25.52], [-9.16, 4.27, 25.89], [-9.31, 7.9, 26.03], [-10.9, 6.38, 39.29], [-2.5, 0.31, 38.59], [-9.11, 5.65, 38.03], [-10.95, 0.26, 38.01], [-0.75, 5.58, 37.45], [-3.64, 7.53, 36.79], [-1.82, 0.82, 36.04], [-10.14, 6.89, 35.73], [-0.85, 5.54, 35.1], [-3.73, 7.49, 34.47], [-10.32, 4.77, 33.8], [-0.97, 7.45, 33.8], [-1.93, 4.74, 33.13], [-1.07, 1.32, 32.53], [-2.96, -0.03, 31.84], [-0.16, 6.08, 31.52], [-2.09, 4.73, 30.66], [-1.09, 1.32, 30.22], [-0.21, 3.91, 29.68], [-2.05, 6.7, 29.48], [-10.33, 6.38, 28.91], [-2.2, 0.63, 28.25], [-4.27, 7.44, 27.77], [-0.9, 5.06, 27.38], [-7.16, 1.02, 39.29], [-9.97, 2.99, 38.59], [-5.37, 0.29, 38.03], [-7.21, 2.94, 38.01], [-8.23, 0.22, 37.45], [-11.12, 2.17, 36.79], [-9.3, 3.5, 36.04], [-6.4, 1.53, 35.73], [-8.32, 0.18, 35.1], [-11.2, 2.13, 34.47], [-6.58, 7.45, 33.8], [-8.44, 2.09, 33.8], [-9.41, 7.42, 33.13], [-8.56, 3.99, 32.55], [-10.41, 2.6, 31.87], [-7.6, 0.77, 31.56], [-9.52, 7.29, 30.87], [-8.54, 3.89, 30.26], [-7.64, 6.55, 29.91], [-9.59, 1.12, 29.57], [-6.76, 1.12, 28.96], [-9.68, 3.04, 28.38], [-0.46, 2.02, 27.58], [-7.88, 7.32, 27.38], [-3.42, 3.7, 39.29], [-6.24, 5.67, 38.59], [-1.63, 2.97, 38.03], [-3.47, 5.62, 38.01], [-4.49, 2.9, 37.45], [-7.38, 4.85, 36.79], [-5.56, 6.18, 36.04], [-2.66, 4.21, 35.73], [-4.59, 2.86, 35.1], [-7.46, 4.81, 34.47], [-2.84, 2.09, 33.8], [-4.71, 4.77, 33.8], [-5.67, 2.06, 33.13], [-4.81, 6.7, 32.53], [-6.61, 5.21, 31.93], [-3.87, 3.49, 31.47], [-5.76, 2.14, 30.78], [-4.87, 6.73, 30.22], [-3.92, 1.43, 29.61], [-5.85, 4.08, 29.5], [-3.14, 4.16, 28.64], [-6.1, 6.06, 28.21], [-7.89, 4.46, 27.64], [-5.36, 2.63, 27.34]], "largest_force_eV_per_A": 0.019}, "notes_on_the_results": {"warnings": ["Alone, the slab of Pd₃S has rearranged, moving an atom of Pd by 1.3 Å. Its bare levels are that slab's, and the work is measured against it."]}, "run_times": ["structure search with the learned potential PET-MAD and D3 (212 atoms): 499 s on 16 vCPUs (AMD EPYC).", "r²SCAN+rVV10 potentials and edges of a bulk crystal in our DFT code (20 atoms): 6 s on 16 vCPUs (AMD EPYC).", "HSE06 band edges of a bulk crystal in our DFT code (20 atoms): 122 s on 60 vCPUs (AMD EPYC).", "r²SCAN+rVV10 relaxation of a slab in our DFT code, 7 runs (72 to 212 atoms): 76 to 1,068 s each on 16 vCPUs (AMD EPYC, Intel Xeon).", "r²SCAN+rVV10 single point of a slab in our DFT code, 3 runs (212 atoms): 477 to 729 s each on 60 vCPUs (Intel Xeon).", "r²SCAN+rVV10 single point of a slab in our DFT code, 4 runs (72 to 140 atoms): 85 to 244 s each on 16 vCPUs (AMD EPYC, Intel Xeon)."]}